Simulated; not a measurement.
{"material": "P6₃/mmc Tl(0001) on R-3 ScCl₃(0001)", "family": "metals on semiconductors and insulators", "design": {"substrate": "ScCl3", "film": "Tl", "fit": 1}, "method": "One abrupt interface between two stoichiometric slabs in vacuum, at 0 K, with the film strained to the substrate. Indices are on the axes of each space group's standard setting. Each crystal was relaxed beforehand in r²SCAN+rVV10 in VASP. The learned potential PET-MAD ranked its faces and endings, and with D3 chose the arrangement, and but for magnetic metals and some other magnets set the film's thinning and inner displacements and each slab's far face, which DFT holds as they are. r²SCAN+rVV10 in our DFT code (PAW, 480 eV, dipole correction) relaxed up to 6 Å on each side of the interface, and the same atoms of each slab alone, for up to three pairs of endings. The values are those of the pair with the highest work of separation less the cost of its two cuts, which is the potential's less what the bare slabs gain in DFT. Band edges are those of the unstrained bulk crystals in HSE06, plus any spin–orbit shift from r²SCAN in VASP, lined up by the atoms' potentials in each slab's middle, and followed to the interface along any field there.", "check_against_measurements": {"summary": "The barriers were compared with published measurements on 249 pairs, whatever face was measured and with a pair's two barriers related by its measured gap, and were 0.45 eV off for electrons and 0.53 for holes (root mean square), with the largest misses on wide gaps. Their differences between two substrates under one metal beat predicting none, though for electrons only narrowly without the gaps of over 5 eV, but those between two metals on one substrate didn't: they were 0.44 eV off against 0.38, though 70% of those measured at 0.2 eV or more had the right sign. The works were compared with those of 62 pairs, mostly from liquid drops on ceramics or glass and then raised by 28% (the median by which the solid metals' calculated surface energies exceed their liquids' measured surface tensions), and were 0.76 J/m² too high on average, most of all on nitrides, SiC and diamond, and their differences were worse than predicting none (1.04 against 0.54 J/m²). The dipole is unchecked. Where two metals' barriers were calculated to differ by 0.65 eV or more, the measured difference was typically a third of that, so a ranking of metals is the calculation's, and may not hold in real contacts. The 25 electron barriers that were calculated at 0.6 eV or less, with 1.5 eV or more for holes, were 0.5 eV too low on average. About a fifth of the library was added after this comparison: most of its magnets, ordered alloys and semimetals, every crystal of over 24 atoms, and those with Pr, Nd or a noble gas. Eleven electron barriers with those metals, seven of them Cr's, were then 0.77 eV off, or 0.43 without Cr on BN, which was 2.2 eV too low. Three more were stopped unfinished.", "properties": {"electron barrier": {"bar": "missed, with an error in a change of substrate of 0.63 eV, against a bar of 0.40 and 1.31 for predicting no change", "least_change_taken_as_resolved": "0.65 eV"}, "hole barrier": {"bar": "missed, with an error in a change of substrate of 0.80 eV, against a bar of 0.40 and 1.71 for predicting no change", "least_change_taken_as_resolved": "0.8 eV"}}, "failed": {"a barrier's change between two metals on one substrate": "an error of 0.44 eV, against a bar of 0.40 and 0.38 for predicting no change", "work of separation": "an error in a change of 1.04 J/m², against a bar of 0.45 and 0.54 for predicting no change"}}, "known_limit": "Against measurements of liquid metals on crystals with a gap, this method's works of separation did worse than predicting no change. They are those of ideal, clean faces, and can be many times the measured ones, above all on diamond, SiC and nitrides. Our DFT code often warns that a k-mesh, which is shifted off Γ, lacks the crystal's symmetry. For 107 bulk crystals with that warning, the HSE06 gaps were within 0.1 eV of VASP's. Its effect on the slabs is untested.", "warnings": ["Nothing tests how far the two crystals would react in time, or whether this interface could be grown. Other faces, endings or oxygen contents can give very different values."], "substrate": {"formula": "ScCl3", "space_group": "R-3", "lattice_lengths_A": [6.348, 6.348, 17.608], "face": "(0001)", "cells_in_the_ending": 1, "outer_planes_before_relaxing": "Cl₃, Sc₂ at 1.4 Å, Cl₃ at 2.8 Å", "on_the_relaxed_bare_face": "each element's outermost atom lies at a depth of 0.0 Å for Cl and 1.4 Å for Sc", "hse06_gap_eV": 5.15, "r2scan_rvv10_gap_without_spin_orbit_coupling_eV": 4.08, "spin_orbit_coupling_included": false, "bare_ionisation_energy_eV": 8.86, "bare_electron_affinity_eV": 3.7}, "film": {"formula": "Tl", "space_group": "P6_3/mmc", "lattice_lengths_A": [3.499, 3.499, 5.533], "face": "(0001)", "cells_in_the_ending": 1, "outer_planes_before_relaxing": "Tl, Tl at 2.8 Å", "note": "The lattice lengths are the unstrained crystal's, and the bare levels the strained film's.", "bare_work_function_eV": 3.57}, "fit": "3 cells of Tl(0001) on 1 of ScCl₃(0001), with [1-100] along [1-210], in 34.9 Å² and 47 atoms; the film is strained by +4.8% and +4.8% in the plane and −5.1% along its normal", "values": {"electron_barrier_eV": 0.72, "hole_barrier_eV": 4.43, "work_of_separation_J_per_m2": 0.3, "shortest_distance_across_A": 3.71, "interface_dipole_eV": -0.85}, "standard_errors": {}, "definitions": {"electron_barrier_eV": "The substrate's conduction edge less the Fermi level.", "hole_barrier_eV": "The Fermi level less the substrate's valence edge.", "work_of_separation_J_per_m2": "The energy to part the interface into two relaxed slabs, with the film still strained.", "shortest_distance_across_A": "The shortest distance between an atom of the substrate and one of the film.", "interface_dipole_eV": "How far joining raises the film's levels against the substrate's, from where a common vacuum level puts them."}, "search": ["the learned potential PET-MAD, with D3's dispersion, relaxed 32 placings, and has a work of separation of 0.38 J/m² for this one", "ScCl₃ ends, before relaxing and in one cell of its face, in Cl₃, Sc₂ at 1.4 Å, Cl₃ at 2.8 Å", "Tl ends, before relaxing and in one cell of its face, in Tl, Tl at 2.8 Å"], "other_endings": [], "bonding": "shortest distance across 3.71 Å (Tl–Cl, the film's atom first); contacts within 1.17 times their covalent radii and 0.7 Å of both atoms' shortest: none", "structure": {"cell_A": [[6.348, 0.0, 0.0], [-3.174, 5.498, 0.0], [0.0, 0.0, 48.0]], "symbols": "Cl Cl Cl Sc Sc Cl Cl Cl Cl Cl Cl Sc Sc Cl Cl Cl Cl Cl Cl Sc Sc Cl Cl Cl Cl Cl Cl Sc Sc Cl Cl Cl Tl Tl Tl Tl Tl Tl Tl Tl Tl Tl Tl Tl Tl Tl Tl", "substrate_atoms": 32, "positions_from_the_learned_potential_A": [[4.08, 3.67, 6.9], [4.31, 0.13, 6.9], [1.13, 1.7, 6.9], [3.17, 1.83, 8.32], [6.34, 0.0, 8.32], [2.26, 3.66, 9.73], [5.21, 1.71, 9.73], [2.04, 0.13, 9.73], [0.92, 1.83, 12.8], [-2.05, 3.78, 12.8], [1.13, 5.38, 12.8], [-3.17, 5.5, 14.21], [-0.0, 3.67, 14.21], [-0.92, 1.83, 15.63], [-1.13, 5.38, 15.63], [2.05, 3.79, 15.63], [4.09, 0.0, 18.67], [1.13, 1.95, 18.67], [4.3, 3.54, 18.67], [-0.0, 3.67, 20.08], [3.17, 1.83, 20.08], [-0.92, 5.5, 21.49], [2.05, 3.55, 21.49], [-1.13, 1.95, 21.49], [4.12, 3.67, 24.53], [4.29, 0.09, 24.54], [1.12, 1.73, 24.53], [3.18, 1.83, 25.9], [-3.17, 5.5, 25.9], [2.28, 3.66, 27.37], [5.21, 1.69, 27.37], [2.04, 0.14, 27.37], [-2.11, 3.67, 41.1], [0.0, 0.01, 38.43], [-2.11, 3.67, 35.84], [-0.0, 0.01, 33.24], [-2.06, 3.67, 30.58], [4.24, 0.01, 41.1], [3.18, 1.84, 38.43], [4.24, 0.01, 35.84], [3.17, 1.84, 33.24], [1.07, 5.48, 30.57], [1.06, 1.84, 41.1], [0.0, 3.68, 38.43], [1.07, 1.84, 35.84], [0.0, 3.68, 33.28], [1.07, 1.87, 30.57]], "relaxed_positions_A": [[4.08, 3.67, 6.9], [4.31, 0.13, 6.9], [1.13, 1.7, 6.9], [3.17, 1.83, 8.32], [6.34, 0.0, 8.32], [2.26, 3.66, 9.73], [5.21, 1.71, 9.73], [2.04, 0.13, 9.73], [0.92, 1.83, 12.8], [-2.05, 3.78, 12.8], [1.13, 5.38, 12.8], [-3.17, 5.5, 14.21], [0.0, 3.67, 14.21], [-0.92, 1.83, 15.63], [-1.13, 5.38, 15.63], [2.05, 3.79, 15.63], [4.09, 0.0, 18.67], [1.13, 1.95, 18.67], [4.3, 3.54, 18.67], [0.0, 3.67, 20.08], [3.17, 1.83, 20.08], [-0.92, 5.5, 21.49], [2.05, 3.55, 21.49], [-1.13, 1.95, 21.49], [4.12, 3.66, 24.55], [4.29, 0.1, 24.55], [1.12, 1.73, 24.55], [3.18, 1.83, 25.94], [-3.17, 5.5, 25.94], [2.28, 3.66, 27.4], [5.21, 1.69, 27.4], [2.04, 0.14, 27.4], [-2.09, 3.71, 40.96], [0.03, 0.04, 38.29], [-2.09, 3.71, 35.7], [-0.01, -0.03, 33.18], [-2.09, 3.69, 30.56], [4.26, 0.04, 40.96], [3.2, 1.87, 38.29], [4.26, 0.04, 35.7], [3.16, 1.81, 33.18], [1.07, 5.51, 30.56], [1.09, 1.87, 40.96], [0.03, 3.71, 38.29], [1.09, 1.87, 35.7], [-0.01, 3.64, 33.2], [1.07, 1.86, 30.56]], "largest_force_eV_per_A": 0.011}, "run_times": ["structure search with the learned potential PET-MAD and D3 (47 atoms): 85 s on 16 vCPUs (Intel Xeon).", "r²SCAN+rVV10 potentials and edges of a bulk crystal in our DFT code (8 atoms): 7 s on 16 vCPUs (AMD EPYC).", "HSE06 band edges of a bulk crystal in our DFT code (8 atoms): 12 s on 16 vCPUs (AMD EPYC).", "r²SCAN+rVV10 relaxation of a slab in our DFT code, 3 runs (15 to 47 atoms): 19 to 105 s each on 16 vCPUs (AMD EPYC).", "r²SCAN+rVV10 single point of a slab in our DFT code, 3 runs (15 to 47 atoms): 11 to 78 s each on 16 vCPUs (AMD EPYC)."]}